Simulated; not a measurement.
{"property": "nucleation of a metal on a surface: a small cluster, flat against heaped", "metal": "Pt", "atoms": 2, "substrate": "bare monoclinic HfO₂(-111)", "series": ["Pt clusters on bare monoclinic HfO₂(-111), by the number of atoms", "Clusters of 2 atoms on bare monoclinic HfO₂(-111), by the metal", "Clusters of 2 Pt atoms, by the substrate"], "slab": "The slab was cut from the bulk crystal, with 3 trilayers, of which the lowest is held. Its back is bare and relaxed. Its cell has 108 atoms.", "method": "Plane-wave PAW DFT, with a dipole correction, a 2×2 k-mesh and 0.03 eV of Gaussian smearing, from which the energies are extrapolated to none. r²SCAN+rVV10 (cutoff 570 eV) chose the structures. PBEsol (510 eV) and rev-vdW-DF2 (510 eV) relaxed those again wherever they give a value, with no wider search. All are on r²SCAN+rVV10's lattice. HSE06+D3(BJ) (510 eV) gives single points on r²SCAN+rVV10's structures. In the DFT code each final energy had a search for lower electronic states with collinear spins, which doesn't try every magnetic order. There is no spin–orbit, zero-point or thermal term, and no vibrations were calculated. The free atom is in each method's lowest state, which needn't be the real atom's.", "search": "The learned potentials PET-MAD-S v1.6.0 and PET-OMat-S v1.0.0 (with D3) and a third one relaxed 350 random, grown and altered starts, and any that split or came within 4.3 Å of its periodic image was dropped. r²SCAN+rVV10 at 450 eV on a 1×1 k-mesh shifted off Γ began to relax 19 of their low structures, and went on with 7, of which 4 had the full settings. A potential also chose some of the relaxations' steps, but every structure here ends on DFT's own forces (at most 0.06 eV/Å, or 0.08 in the other relaxed methods).", "definitions": "A cluster is heaped if an atom sits on top of others, or stands over 1.2 Å above one and clearly further from the slab, so an upright one counts. Any other is called flat, and can be tilted, puckered or even three-dimensional. Either may be a saddle. One under which a bond of the slab has parted counts apart, as reacted. Reactions, alloying and defects weren't searched for. But for their difference, the energies are of the lower of flat and heaped, and a positive binding is a gain.", "known_errors": "This method missed our own marks against measurements. In r²SCAN+rVV10, dimers' binding on metals had a median error of 47% (0.09 eV; always guessing the measured median gives 34%), too strong in 6 of 14, with the right sign in 10 of 11 changes over 0.1 eV. Lone atoms' binding, nearly all on metals, had a median error of 26% (0.53 eV; always guessing the measured median gives 15%), too strong in 21 of 26, with the right sign in 48 of 62 changes over 0.1 eV. Whether the flat cluster of six is the lower gave the observed wetting in 50 of 59 pairs, and wrongly said 'wets' in 9 and 'does not wet' in 0, while guessing that metals alone are wetted gets 50. No nitride, silica or passivated face was among these. A search of twice the effort from another seed, on 25 random pairs of this sort, ended over 0.1 eV lower for 8 of 129 structures and as much higher for 1 (by at most 1.2 eV, or 11% of that one's binding against free atoms). It found 6 forms that the first hadn't, and missed 3. With a denser mesh (and a metal one layer thicker) or a wider sheet, the binding per atom of 12 clusters of four against free atoms moved by at most 0.09 eV (2%). Heaped less flat moved by at most 0.11 eV (10% of its mean size), but for one case whose new search missed the lowest heap, by 2.0 eV.", "doubts": ["Some of these results are doubtful; see the notes after them."], "energies_eV": {"binding per atom, against lone adatoms": {"r²SCAN+rVV10": 0.78, "PBEsol": 0.58, "rev-vdW-DF2": 0.56, "HSE06+D3(BJ)": 0.68}, "binding of the last atom, against a lone adatom": {"r²SCAN+rVV10": 1.55, "PBEsol": 1.15, "rev-vdW-DF2": 1.12, "HSE06+D3(BJ)": 1.36}, "energy per atom over the bulk metal": {"r²SCAN+rVV10": 2.23, "PBEsol": 2.44, "rev-vdW-DF2": 2.3}, "binding per atom, against free atoms": {"r²SCAN+rVV10": 3.88, "PBEsol": 3.98, "rev-vdW-DF2": 3.61, "HSE06+D3(BJ)": 3.46}}, "agreement_on_the_sign": {"binding per atom, against lone adatoms": "all 4 methods agree"}, "forms_not_found": {"heaped": "Of the heaped structures that r²SCAN+rVV10 followed, 7 became flat and 1 didn't converge."}, "structures_in_r²SCAN+rVV10": {"surface_cell_ang": [[11.87, 0.0], [-4.94, 11.03]], "flat": {"shape": "a line", "raised_atoms": 0, "distances_between_neighbours_ang": [2.57], "each_atom's_nearest_in_the_slab_ang": ["O 2.22, O 2.27", "O 2.23, O 2.32"], "heights_over_the_clean_slab's_highest_atom_but_H_ang": [0.72, 0.6], "largest_move_of_a_slab_atom_but_H_ang": 0.49, "bader_charge_e": -0.23, "atoms'_Hirshfeld_moments_muB": [0.8, 0.8], "moment_of_the_cell_muB": 2.0, "highest_filled_and_lowest_empty_level_on_the_mesh_from_the_vacuum_eV": [-5.63, -4.05], "binding_within_the_cluster_lifted_off_and_frozen_eV": 3.14, "binding_of_that_frozen_cluster_to_the_slab_eV": 4.62, "distance_to_its_periodic_image_ang": 9.9, "atoms_from_its_middle_ang": ["Pt -0.10 -1.28 0.06", "Pt 0.10 1.28 -0.06"], "nearest_slab_atoms_ang": ["O -0.82 -1.11 -2.04", "O -0.03 1.33 -2.28", "O -0.43 -3.42 -0.61", "O 0.12 3.52 -0.65", "Hf 1.23 -0.50 -2.07", "Hf -2.01 0.71 -1.83", "Hf 1.33 2.93 -2.17", "Hf -2.09 -2.74 -1.59", "O -2.57 2.81 -1.23", "O -3.16 -0.87 -1.13"]}}, "states_in_HSE06+D3(BJ)": {"flat": {"moment_of_the_cell_muB": 2.0, "highest_filled_and_lowest_empty_level_on_the_mesh_from_the_vacuum_eV": [-5.96, -3.43]}, "clean slab": {"band_edges_from_the_vacuum_on_a_2x2_mesh_through_Gamma_eV": [-7.52, -1.91]}}, "lone_adatom": {"binding_against_the_free_atom_eV": {"r²SCAN+rVV10": 3.1, "PBEsol": 3.4, "rev-vdW-DF2": 3.05, "HSE06+D3(BJ)": 2.78}, "in_r²SCAN+rVV10": {"each_atom's_nearest_in_the_slab_ang": ["O 2.10, O 2.28"], "heights_over_the_clean_slab's_highest_atom_but_H_ang": [0.53], "largest_move_of_a_slab_atom_but_H_ang": 0.4, "bader_charge_e": -0.06, "atoms'_Hirshfeld_moments_muB": [0.0], "moment_of_the_cell_muB": 0.0, "highest_filled_and_lowest_empty_level_on_the_mesh_from_the_vacuum_eV": [-5.49, -2.78]}}, "free_atom's_unpaired_electrons": {"r²SCAN+rVV10": 2.0, "PBEsol": 2.0, "rev-vdW-DF2": 2.0, "HSE06+D3(BJ)": 2.0}, "bulk_metal_cohesive_energy_eV": {"r²SCAN+rVV10": 6.11, "PBEsol": 6.41, "rev-vdW-DF2": 5.9}, "clean_slab_in_r²SCAN+rVV10": {"band_edges_from_the_vacuum_on_a_2x2_mesh_through_Gamma_eV": [-6.84, -2.35]}, "notes_on_the_results": {"doubts": ["With 1 Pt a reacted structure lies lower in r²SCAN+rVV10, so the intact ones that the energies use are only metastable.", "1 of the promising structures' relaxations didn't converge, and could have ended lower.", "The program questioned the state or energy of the free atom in PBEsol (fractionally_occupied_shell) and the free atom in rev-vdW-DF2 (fractionally_occupied_shell)."]}, "run_times": ["relaxations with a learned potential, and not DFT, 6 runs (109 to 110 atoms): 1 to 17 s each on one shared H100.", "search for a cluster's structures on the learned potential PET-MAD-S v1.6.0, 2 runs (109 to 110 atoms): 405 to 440 s each on 8 vCPUs (AMD EPYC).", "search for a cluster's structures on the learned potential PET-OMat-S v1.0.0, 2 runs (109 to 110 atoms): 237 to 369 s each on 8 vCPUs (AMD EPYC, Intel Xeon).", "r²SCAN+rVV10 points of a first look at a cluster, in the DFT code, 12 runs (109 to 110 atoms): 154 to 703 s each on 8 vCPUs (AMD EPYC, Intel Xeon).", "r²SCAN+rVV10 points of a first look at a cluster (first steps chosen on PET-MAD-S v1.6.0, corrected to them), in the DFT code, 8 runs (109 to 110 atoms): 200 to 557 s each on 8 vCPUs (AMD EPYC, Intel Xeon).", "r²SCAN+rVV10 points of a first look at a cluster (first steps chosen on PET-OMat-S v1.0.0, corrected to them), in the DFT code, 9 runs (109 to 110 atoms): 160 to 1,231 s each on 8 vCPUs (AMD EPYC, Intel Xeon).", "r²SCAN+rVV10 points that relax a cluster (first steps chosen on PET-OMat-S v1.0.0, corrected to them), in the DFT code, 6 runs (109 to 110 atoms): 165 to 954 s each on 8 vCPUs (AMD EPYC, Intel Xeon).", "r²SCAN+rVV10 points that relax a cluster (first steps chosen on PET-MAD-S v1.6.0, corrected to them), in the DFT code, 2 runs (110 atoms): 287 to 309 s each on 8 vCPUs (AMD EPYC, AMD EPYC 9755).", "r²SCAN+rVV10 points that relax a cluster, in the DFT code, 2 runs (110 atoms): 101 to 114 s each on 8 vCPUs (AMD EPYC).", "r²SCAN+rVV10 points that relax a cluster, with the search for lower states (first steps chosen on PET-OMat-S v1.0.0, corrected to them), in the DFT code, 4 runs (109 to 110 atoms): 840 to 4,067 s each on 16 vCPUs (AMD EPYC, Intel Xeon).", "r²SCAN+rVV10 points that relax a cluster, with the search for lower states, in the DFT code, 5 runs (110 atoms): 1,653 to 10,519 s each on 16 vCPUs (AMD EPYC, Intel Xeon, Intel Xeon 6975P-C).", "r²SCAN+rVV10 points that relax a cluster, with the search for lower states (first steps chosen on PET-MAD-S v1.6.0, corrected to them), in the DFT code (110 atoms): 11,942 s on 16 vCPUs (Intel Xeon).", "PBEsol points that relax a cluster, with the search for lower states (first steps chosen on PET-OMat-S v1.0.0, corrected to them), in the DFT code, 2 runs (109 to 110 atoms): 502 to 684 s each on 16 vCPUs (AMD EPYC, Intel Xeon 6975P-C).", "rev-vdW-DF2 points that relax a cluster, with the search for lower states (first steps chosen on PET-OMat-S v1.0.0, corrected to them), in the DFT code, 2 runs (109 to 110 atoms): 279 to 806 s each on 16 vCPUs (AMD EPYC, Intel Xeon).", "HSE06+D3(BJ) single point of a cluster on its slab, with the search for lower states, in the DFT code (110 atoms): 109 s on one H100.", "r²SCAN+rVV10 single points of a cluster lifted off its slab, with the search for lower states, in the DFT code (2 atoms): 164 s on 8 vCPUs (AMD EPYC 9755).", "r²SCAN+rVV10 relaxation of a clean slab (108 atoms): 353 s on 16 vCPUs (AMD EPYC).", "test of whether clusters break a slab's bonds, on the learned potential PET-MAD-S v1.6.0 (112 atoms): 367 s on 4 vCPUs (AMD EPYC).", "test of whether clusters break a slab's bonds, on the learned potential PET-OMat-S v1.0.0 (112 atoms): 203 s on 4 vCPUs (AMD EPYC).", "drawing of a cluster's random starts, 14 runs (109 to 114 atoms): 1 to 4 s each on 4 vCPUs (AMD EPYC, Intel Xeon).", "PBEsol relaxation of a clean slab, 2 runs (108 atoms): 50 to 159 s each on 16 vCPUs (AMD EPYC).", "rev-vdW-DF2 relaxation of a clean slab, 2 runs (108 atoms): 60 to 187 s each on 16 vCPUs (AMD EPYC).", "HSE06+D3(BJ) single point, with no result as it ran out of memory: 2,113 s on 32 vCPUs (AMD EPYC).", "HSE06+D3(BJ) single point of a cluster on its slab, with the search for lower states, in the DFT code (109 atoms): 2,290 s on 60 vCPUs (Intel Xeon).", "r²SCAN+rVV10 single point of a clean slab, with the search for lower states, in the DFT code (108 atoms): 292 s on 16 vCPUs (AMD EPYC).", "r²SCAN+rVV10 states of a free atom in the DFT code (1 atoms): 323 s on 8 vCPUs (AMD EPYC).", "r²SCAN+rVV10 relaxation of a bulk metal in the DFT code (1 atoms): 10 s on 8 vCPUs (AMD EPYC).", "r²SCAN+rVV10 single point of a clean slab, for its band edges, in the DFT code (108 atoms): 10 s on one H200.", "PBEsol single point of a clean slab, with the search for lower states, in the DFT code (108 atoms): 125 s on 16 vCPUs (AMD EPYC).", "PBEsol states of a free atom in the DFT code (1 atoms): 22 s on 8 vCPUs (AMD EPYC).", "PBEsol relaxation of a bulk metal in the DFT code (1 atoms): 7 s on 8 vCPUs (AMD EPYC).", "rev-vdW-DF2 single point of a clean slab, with the search for lower states, in the DFT code (108 atoms): 132 s on 16 vCPUs (AMD EPYC).", "rev-vdW-DF2 states of a free atom in the DFT code (1 atoms): 52 s on 8 vCPUs (AMD EPYC).", "rev-vdW-DF2 relaxation of a bulk metal in the DFT code (1 atoms): 14 s on 8 vCPUs (AMD EPYC).", "HSE06+D3(BJ) single point of a clean slab, with the search for lower states, in the DFT code (108 atoms): 84 s on one H200.", "HSE06+D3(BJ) states of a free atom in the DFT code (1 atoms): 70 s on 8 vCPUs (AMD EPYC).", "HSE06+D3(BJ) single point of a clean slab, for its band edges, in the DFT code (108 atoms): 15 s on one H200."]}